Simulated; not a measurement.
{"material": "Mo2CoB2", "structure_type": "space group Immm", "space_group": "Immm (71)", "method": "Plane-wave PAW DFT, on a perfect, fully ordered crystal. r²SCAN, PBEsol and RPBE each relaxed it at 0 K within its space group, and searched its primitive cell for a lower electronic or magnetic state. Each keeps its own lattice. The main method is r²SCAN, whose lattice and moments any further method takes, with no such search. Spin–orbit coupling is left out unless it's named. The values are thermal means at 295 K over the interpolated bands' Fermi surface, of both spins. ρλ is the resistivity times the mean free path if every state has the same path, and at equal specularity and reflection a lower one usually means that walls and grain boundaries cost less. Its mean is that of the mean conductivity. The ballistic conductance is per area of the named plane. Sheets are counted in the double-zone scheme where the space group sticks bands together. A separate HSE06 run did search for a lower state, and the doubts give its result. These values have no lab check of their own.", "conventional_cell_by_method": {"r²SCAN": {"a_A": 3.1543, "b_A": 4.5376, "c_A": 7.0783}, "PBEsol": {"a_A": 3.1454, "b_A": 4.5181, "c_A": 7.0483}, "RPBE": {"a_A": 3.1827, "b_A": 4.5847, "c_A": 7.1455}}, "primitive_cell_in_r²SCAN": {"vectors_A": [[-1.5772, 2.2688, 3.5391], [1.5772, -2.2688, 3.5391], [1.5772, 2.2688, -3.5391]], "fractional_sites": [["Mo", 0.2993, 0.2993, 0.0], ["Mo", 0.7007, 0.7007, 0.0], ["Co", 0.0, 0.5, 0.5], ["B", 0.2944, 0.0, 0.2944], ["B", 0.7056, 0.0, 0.7056]]}, "doubts": ["Some of these results are doubtful; see the notes after them."], "by_method": {"r²SCAN": {"rho_lambda_1e-16_ohm_m2": {"along a": 10.3, "along b": 8.56, "along c": 13.9, "mean": 10.5}, "ballistic_conductance_1e15_S_m2": {"(001)": 0.582, "(100)": 0.725, "(010)": 0.815, "(110)": 0.748, "(101)": 0.708, "(011)": 0.759, "(111)": 0.732, "mean over all planes": 0.715}, "area_of_both_spins_per_A2": 29.1, "mean_speed_1e5_m_s": 3.86, "states_per_eV_and_atom": 0.535}, "PBEsol": {"rho_lambda_1e-16_ohm_m2": {"along a": 10.4, "along b": 8.75, "along c": 13.8, "mean": 10.6}, "ballistic_conductance_1e15_S_m2": {"(001)": 0.585, "(100)": 0.717, "(010)": 0.798, "(110)": 0.739, "(101)": 0.702, "(011)": 0.75, "(111)": 0.724, "mean over all planes": 0.708}, "area_of_both_spins_per_A2": 28.9, "mean_speed_1e5_m_s": 3.77, "states_per_eV_and_atom": 0.532}, "RPBE": {"rho_lambda_1e-16_ohm_m2": {"along a": 10.8, "along b": 9.11, "along c": 14.5, "mean": 11.1}, "ballistic_conductance_1e15_S_m2": {"(001)": 0.558, "(100)": 0.688, "(010)": 0.766, "(110)": 0.709, "(101)": 0.671, "(011)": 0.716, "(111)": 0.694, "mean over all planes": 0.677}, "area_of_both_spins_per_A2": 27.6, "mean_speed_1e5_m_s": 3.57, "states_per_eV_and_atom": 0.559}, "r²SCAN with spin–orbit coupling": {"rho_lambda_1e-16_ohm_m2": {"along a": 10.5, "along b": 8.73, "along c": 14.0, "mean": 10.7}, "ballistic_conductance_1e15_S_m2": {"(001)": 0.577, "(100)": 0.709, "(010)": 0.8, "(110)": 0.733, "(101)": 0.694, "(011)": 0.746, "(111)": 0.718, "mean over all planes": 0.702}, "area_of_both_spins_per_A2": 28.6, "mean_speed_1e5_m_s": 3.8, "states_per_eV_and_atom": 0.534}, "LAK": {"rho_lambda_1e-16_ohm_m2": {"along a": 10.1, "along b": 8.28, "along c": 13.8, "mean": 10.3}, "ballistic_conductance_1e15_S_m2": {"(001)": 0.589, "(100)": 0.739, "(010)": 0.842, "(110)": 0.765, "(101)": 0.721, "(011)": 0.779, "(111)": 0.747, "mean over all planes": 0.731}, "area_of_both_spins_per_A2": 29.8, "mean_speed_1e5_m_s": 3.88, "states_per_eV_and_atom": 0.546}, "TASK": {"rho_lambda_1e-16_ohm_m2": {"along a": 10.2, "along b": 8.79, "along c": 13.8, "mean": 10.5}, "ballistic_conductance_1e15_S_m2": {"(001)": 0.586, "(100)": 0.728, "(010)": 0.801, "(110)": 0.747, "(101)": 0.711, "(011)": 0.747, "(111)": 0.73, "mean over all planes": 0.711}, "area_of_both_spins_per_A2": 29.0, "mean_speed_1e5_m_s": 4.06, "states_per_eV_and_atom": 0.504}, "HSE06": {"rho_lambda_1e-16_ohm_m2": {"along a": 11.2, "along b": 7.47, "along c": 14.8, "mean": 10.3}, "ballistic_conductance_1e15_S_m2": {"(001)": 0.562, "(100)": 0.693, "(010)": 0.902, "(110)": 0.749, "(101)": 0.681, "(011)": 0.814, "(111)": 0.731, "mean over all planes": 0.727}, "area_of_both_spins_per_A2": 29.6, "mean_speed_1e5_m_s": 4.72, "states_per_eV_and_atom": 0.458}}, "mean_rho_lambda": {"range_across_methods_as_percent_of_their_mean": 7.7, "over_copper's_in_the_same_functional": {"r²SCAN": 1.6, "PBEsol": 1.62, "RPBE": 1.6, "r²SCAN with spin–orbit coupling": 1.62, "LAK": 1.56, "TASK": 1.6, "HSE06": 1.57}}, "sheets_in_r²SCAN_at_0_K_with_at_least_1_percent_of_the_area": [{"copies": 1, "form": "open", "percent_of_the_area": 86.0, "mean_speed_1e5_m_s": 3.84}, {"copies": 4, "form": "closed, around holes", "percent_of_the_area": 9.4, "mean_speed_1e5_m_s": 2.94}, {"copies": 1, "form": "closed, around holes", "percent_of_the_area": 2.2, "mean_speed_1e5_m_s": 4.22}, {"copies": 2, "form": "closed, around holes", "percent_of_the_area": 2.3, "mean_speed_1e5_m_s": 6.24}], "percent_of_the_projected_states_within_0.1_eV_of_the_Fermi_level_in_r²SCAN": {"Mo s": 1, "Mo p": 1, "Mo d": 48, "Co d": 42, "B s": 1, "B p": 7}, "notes_on_the_results": {"doubts": ["In HSE06 the program warned of a possible lower state, with a gap or unpaired spins, though true metals can get that warning too. A search of the primitive cell found one 22 meV an atom lower, with moments of up to 1.22 µB. All other HSE06 values here are of the higher state. In HSE06 the lower one's mean ρλ is 15.2e-16 Ω m², or 1.47 times the higher one's. Hybrids tend to overstate metals' magnetism, and no finer mesh was tried, so the real crystal may have no such state."]}, "run_times": ["r²SCAN relaxation of the crystal, with a search for lower electronic states, in the DFT code (5 atoms): 712 s on 32 vCPUs (Intel Xeon).", "PBEsol relaxation of the crystal, with a search for lower electronic states, in the DFT code (5 atoms): 367 s on 32 vCPUs (Intel Xeon).", "RPBE relaxation of the crystal, with a search for lower electronic states, in the DFT code (5 atoms): 244 s on 32 vCPUs (AMD EPYC).", "r²SCAN Fermi surface, in the DFT code (5 atoms): 80 s on 16 vCPUs (AMD EPYC 9755).", "PBEsol Fermi surface, in the DFT code (5 atoms): 45 s on 16 vCPUs (Intel Xeon).", "RPBE Fermi surface, in the DFT code (5 atoms): 68 s on 16 vCPUs (Intel Xeon).", "r²SCAN with spin–orbit coupling Fermi surface, in the DFT code (5 atoms): 135 s on 16 vCPUs (AMD EPYC 9755).", "LAK Fermi surface, in the DFT code (5 atoms): 47 s on 16 vCPUs (AMD EPYC 9755).", "TASK Fermi surface, in the DFT code (5 atoms): 25 s on 16 vCPUs (AMD EPYC).", "HSE06 Fermi surface, in the DFT code (5 atoms): 63 s on 16 vCPUs (AMD EPYC).", "HSE06 Fermi surface after a search for lower electronic states, in the DFT code (5 atoms): 489 s on 16 vCPUs (AMD EPYC)."]}